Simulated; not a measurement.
{"formula": "Ca2ScF7", "space_group": "P2_1/c", "property": "elastic stiffness", "method": {"name": "r²SCAN, from the stresses under strains of about 1% with the atoms relaxed, at 0 K", "program": "dft", "known_error": "In our tests of r²SCAN on semiconductors and insulators without moments, the bulk modulus was typically 6% from the measured one (167 crystals), and the shear modulus 4%, mostly too high (57)."}, "notes": ["The constants are the independent ones, in Voigt's notation, with x along a and y in the plane of a and b.", "The first three moduli are a polycrystal's, as Hill's means of Reuss's and Voigt's bounds, and they give the sound speeds and the Debye temperature. The hydrostatic bulk modulus is a single crystal's, in the limit of zero pressure. The minimum conductivity is Cahill's estimate of what vibrations alone would carry in the same solid fully disordered, at high temperature, and isn't the crystal's.", "An elastically stable crystal can still have unstable vibrations.", "The remaining notes are on the crystal's structure and ground state.", "The gap of a halide in r²SCAN is typically 25 to 35% too narrow, by our tests."], "values": {"bulk_modulus_GPa": 84.6, "shear_modulus_GPa": 40.2, "young_modulus_GPa": 104, "poisson_ratio": 0.3, "elastically_stable": true, "elastic_constants_GPa": {"C11": 114, "C12": 57.1, "C13": 52.3, "C22": 144, "C23": 75.5, "C33": 147, "C44": 40.5, "C55": 42.5, "C66": 46.5, "C15": -6.1, "C25": -1.3, "C35": -2.6, "C46": 1.7}, "density_g_per_cm3": 3.56, "hydrostatic_bulk_modulus_GPa": 83.2, "bulk_modulus_bounds_GPa": [83.2, 86.1], "shear_modulus_bounds_GPa": [39.8, 40.6], "universal_anisotropy_index": 0.14, "bulk_over_shear_modulus": 2.11, "young_moduli_along_x_y_z_GPa": [86.5, 95.5, 102], "linear_compressibilities_along_x_y_z_per_TPa": [5.86, 2.94, 3.23], "longitudinal_sound_speed_km_per_s": 6.23, "transverse_sound_speed_km_per_s": 3.36, "mean_sound_speed_km_per_s": 3.75, "debye_temperature_K": 487, "minimum_lattice_thermal_conductivity_W_per_m_K": 1.4}, "structure": {"cell": {"a": 5.235, "b": 11.656, "c": 7.903, "beta": 90.52}, "sites": [["Ca", "4e", 0.2306, 0.0623, 0.324], ["Ca", "4e", 0.2319, 0.721, 0.4458], ["Sc", "4e", 0.2785, 0.1267, 0.7852], ["F", "4e", 0.0043, 0.2425, 0.307], ["F", "4e", 0.0076, 0.1042, 0.5838], ["F", "4e", 0.1891, 0.5413, 0.2953], ["F", "4e", 0.2088, 0.1429, 0.0365], ["F", "4e", 0.363, 0.5741, 0.6276], ["F", "4e", 0.4958, 0.2241, 0.2927], ["F", "4e", 0.4942, 0.1039, 0.5695]], "relaxed_in": "r²SCAN", "starting_structure": "a guess, made by putting other elements into another crystal's structure, and relaxing or resizing it with learned potentials"}, "ground_state": {"method": "r²SCAN", "program": "dft", "energy_above_hull_meV_per_atom": 7, "magnetic_order": "none"}, "run_times": {"this_property": ["r²SCAN relaxation in a fixed cell for the elastic constants, 9 runs (40 atoms, 36 k-points): from 19 s (4 steps) to 71 s (5 steps) on 16 vCPUs, summing to 6.2 min."]}}